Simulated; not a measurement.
{"title": "Electromigration barriers: the W vacancy in W5Si3", "crystal": {"formula": "W5Si3", "structure": "W5Si3 type", "space group": "I4/mcm (140)", "r²SCAN conventional cell's edges in Å, and its angles": [9.618, 9.618, 4.94, 90.0, 90.0, 90.0]}, "method": "Plane-wave PAW DFT in our DFT code, in a periodic cell of 128 sites, at the perfect crystal's lattice at 0 K, with no spin–orbit coupling or zero-point energy. The learned potential PET-MAD proposed the starting structures, and gives none of the values. Structures and vibrations are r²SCAN's, without spin, with 0.25 eV of Gaussian smearing and k-points about 0.23 Å⁻¹ apart. Energies are single points on an interpolated mesh that is three times as fine, extrapolated from 0.15 eV of smearing to none, each with a search for lower electronic and magnetic states at 0.33 Å⁻¹. PBEsol and RPBE take those structures, scaled to their own volumes of the crystal. The smooth cutoff's middle is 360 eV in r²SCAN and 360 eV in the others. Each energy is corrected to zero pressure, by r²SCAN's stress and bulk modulus.", "lab_check": "This method missed its lab check. The main method differed from the measured values of 12 energies of vacancies' formation and migration by 12% on average; 5 elements' activation energies of self-diffusion by 3% on average; 5 elements' diffusion coefficients at high temperatures by a factor of 6.9 on average (all too low); 7 tracers' activation energies in compounds by 27% on average (5 too high); and 4 tracers' diffusion coefficients in compounds by a factor of 110 on average (all too low). Those are in Al, Co, Cu, Mo, MoSi2, Ni2Si, Ni3Al, NiAl, TiAl and W, and we found no firm value for Ru, Rh or Ir. Only the compounds' tracers were outside our limits. Compounds were taken as exactly stoichiometric, though a slight excess of one element can move their energies by more than these misses.", "our_tests": "In r²SCAN, in five or six crystals of high symmetry, cells of over twice the size moved 24 single defects' formation energies by 2% on average (0.13 eV at most), and 10 vacancies' barriers by 2% (0.08 eV). One of those cells' 9 searches for an interstitial missed its lowest form, by 0.2 eV. Denser k-points moved such energies by under 1% on average, and prefactors by up to threefold. A second search, on another potential, repeated 20 of 20 defects' barriers, and VASP's single points differed on 13 by under 1% on average (0.04 eV at most). A search can still miss a lower form or route. ", "about": "As this defect travels it carries 1 W atom the other way. A migration barrier is the highest saddle of the lowest route found on which the defect advances without end, over the lowest form that has the same atoms, which needn't lie on that route. How much it carries depends on its number too, so the activation energy adds its formation energy, with atoms taken from or given to the bulk. That is an effective energy at 300 °C, with the chemical potentials that the bulk's single defects set at the exact composition. Rates are from classical harmonic transition-state theory, with the forms in equilibrium with each other, and are poor for barriers under about 0.15 eV. All methods use r²SCAN's vibrations of all the free atoms, in which any mode under 1.0 THz counts as that, but for a saddle's unstable one. Diffusion is that of a walk on the listed hops. A hop with no prefactor of its own takes that of r²SCAN's limiting one, and a form with no vibrations of its own takes the entropy of r²SCAN's lowest. The walk's count of parallel paths can be threefold off. The temperatures stand for a working chip, an accelerated test and the hottest step in making its wiring, at zero pressure. The current's force isn't calculated here. Lengths are in Å, volumes in Å³, charges in e and moments in μB. Bader charges are rough, and are left out where the program found their basins unstable.", "search": {"about": "The potential tried hops of near atoms of either element into an empty site, and of two in a chain where one alone fell back. The defect had to stay within about 5 Å across, with at most three further misplaced atoms or empty sites. It sought no saddle over 7 eV. r²SCAN screened the likely hops by single points, and refined the lowest routes by climbing-image elastic bands.", "on the potential": {"forms": 104, "elastic bands": 389}, "in r²SCAN": {"single points": 26, "relaxations": 2, "elastic bands": 3}}, "effective formation energy of its lowest form, eV": {"r²SCAN": 0.5, "PBEsol": 0.58, "RPBE": 0.36, "spread": "0.23 eV, or 47% of their mean size"}, "supercell": [[9.6182, -9.6182, 0.0], [-9.6182, -9.6182, 0.0], [9.6182, 0.0, -9.881]], "perfect crystal, in r²SCAN": {"Si": {"mean Bader charge": -0.49, "mean Bader volume": 13.1}, "W": {"mean Bader charge": 0.29, "mean Bader volume": 14.98}}, "forms, with energies over each method's lowest": [{"form": 1, "energy, eV": {"r²SCAN": 0.0, "PBEsol": 0.0, "RPBE": 0.0}, "in r²SCAN": {"parts": [{"part": "W vacancy", "site's multiplicity and symmetry": "4, -42m", "neighbours": {"W": "2 at 2.29, 8 at 3.02", "Si": "4 at 2.40"}, "neighbours in the perfect cell": {"W": "2 at 2.47, 8 at 3.02", "Si": "4 at 2.60"}, "neighbours' mean Bader charges": {"W": 0.31, "Si": -0.37}}], "structure": {"elements, in order": "Si48W79", "positions": [[4.8155, -14.4354, -3.7013], [4.8092, -14.4414, -6.1756], [-1.6122, -6.4213, -4.9363], [6.3521, -11.1611, -5.1854], [8.0036, -12.8127, -7.4052], [6.3522, -8.0752, -7.1656], [0.0, -9.6156, -1.2351], [-0.0081, -9.6119, -3.7013], [3.2048, -11.2225, -2.5156], [1.6066, -6.4157, -2.4937], [3.2661, -8.0752, -5.1856], [1.6123, -3.1969, -4.9364], [4.8029, -4.8009, -3.7013], [4.8092, -4.7949, -6.1756], [8.0036, -6.4238, -4.9462], [6.4186, -1.6093, -4.934], [8.0061, -3.1968, -7.4149], [6.4186, -17.6271, -7.4172], [4.8155, -4.8009, -8.6499], [4.8118, -14.4273, -1.2351], [-1.6066, -6.4156, 0.0235], [6.4174, -11.2264, -0.0425], [8.0117, -12.8207, -2.4937], [6.4135, -8.0138, -2.5156], [9.6183, -9.6208, -1.2351], [9.6265, -9.6245, -3.7013], [3.2009, -1.6082, -2.4277], [1.6173, -16.0446, -2.4609], [12.818, -8.0089, -4.934], [1.6147, -12.8126, -4.9462], [9.6323, -9.6182, -6.1756], [9.6264, -9.6119, -8.6498], [12.818, -11.2276, -7.4171], [11.2305, -6.4213, -7.4148], [3.2009, -8.01, -0.0424], [1.6066, -3.2025, 0.0236], [4.8028, -14.4355, -8.6498], [4.8065, -4.8091, -1.2351], [-1.6172, -16.0447, -0.0093], [-3.2047, -11.2226, 0.0454], [-1.6172, -12.81, -2.4609], [-3.2008, -8.0099, -2.4277], [-0.0141, -9.6182, -6.1756], [-0.0081, -9.6245, -8.6499], [3.2663, -11.1611, -7.1657], [1.6148, -6.4238, -7.4048], [-6.4134, -8.0139, 0.0453], [1.6173, -12.81, -0.0093], [4.1057, -12.2765, -4.9187], [10.3458, -11.7665, -7.4104], [9.6183, -14.4273, -6.1813], [6.9519, -13.6709, -4.9489], [7.4673, -10.3218, -7.4327], [8.8618, -11.7609, -4.9489], [2.1508, -10.3218, -4.9188], [12.2791, -13.6999, -7.4106], [5.5127, -12.2765, -7.4325], [-0.7275, -7.4653, -2.4721], [5.5126, -6.9599, -4.9188], [0.0001, -4.8091, -3.7125], [4.8092, -9.6181, -3.8886], [2.1515, -8.8714, -2.4711], [2.6666, -5.5652, -4.9489], [4.0625, -6.9606, -2.4711], [-2.6561, -5.5366, -2.4723], [7.4675, -8.9146, -4.9186], [0.7563, -7.4755, -4.9489], [4.0797, -2.6512, -4.9328], [0.7566, -11.7609, -7.4023], [14.4274, -9.6182, -6.1756], [9.6183, -4.809, -6.1699], [6.9575, -4.0816, -4.9407], [7.4604, -0.7296, -7.4184], [-0.7275, -11.7665, -4.9408], [11.7761, -10.3479, -4.9328], [2.6665, -13.671, -7.4023], [5.5387, -2.6512, -7.4184], [4.0857, -12.2704, -0.0137], [0.7276, -2.1529, -2.4723], [4.8091, -9.6181, -1.3407], [0.0001, -4.8091, -1.2351], [-2.6562, -4.0816, 0.002], [7.4668, -10.3651, -2.4712], [-0.7276, -2.1529, 0.002], [2.1569, -10.3417, -0.0136], [2.6563, -4.0816, -2.4721], [5.5559, -12.2758, -2.4712], [8.891, -7.4693, -2.4715], [5.5388, -16.5852, -4.9327], [0.0, -14.4273, -3.7007], [-4.8091, -9.6182, -3.6643], [2.157, -18.5129, -2.4565], [2.6609, -15.1548, -4.9407], [4.0858, -16.5842, -2.4566], [6.9581, -5.5361, -2.4714], [-2.1578, -8.8886, -4.9327], [10.3458, -7.4699, -4.9407], [8.8619, -7.4754, -7.4021], [5.5325, -6.966, -0.0136], [9.6183, -4.8091, -8.6387], [14.4274, -9.6182, -8.6868], [11.7761, -8.8885, -7.4184], [2.6562, -5.5366, 0.002], [13.6979, -6.967, -7.4184], [6.9518, -5.5653, -7.4022], [7.4614, -8.8947, -0.0137], [0.7276, -7.4653, 0.002], [-5.5558, -12.2758, 0.0009], [0.7272, -11.7671, -2.4714], [-4.809, -9.6182, -1.1295], [0.0001, -14.4274, -1.2351], [-2.6601, -13.7003, 0.0012], [-2.1569, -10.3416, -2.4566], [-0.7272, -11.7671, 0.0012], [-7.4667, -10.365, 0.0007], [2.6603, -13.7002, -2.4715], [-4.0857, -12.2704, -2.4566], [8.8908, -17.0882, -7.4105], [-4.0624, -6.9606, 0.001], [9.6184, -14.4274, -8.6505], [4.8092, -9.618, -8.4626], [2.1508, -8.9147, -7.4324], [2.6603, -15.1544, 0.0012], [4.1058, -6.9598, -7.4325], [6.9575, -15.1548, -7.4104], [-2.1515, -8.8713, 0.0012], [0.7272, -17.0875, 0.0012]]}}}, {"form": 2, "energy, eV": {"r²SCAN": 0.8, "PBEsol": 0.84, "RPBE": 0.83}, "in r²SCAN": {"parts": [{"part": "W vacancy", "site's multiplicity and symmetry": "16, m.."}]}}], "hops, with energies likewise": [{"hop": 1, "from form": 1, "to form": 1, "moves": ["W goes 2.1 Å along about ⟨001⟩, from W's site to W's site"], "saddle, eV": {"r²SCAN": 3.0, "PBEsol": 2.8, "RPBE": 2.72}, "r²SCAN Vineyard prefactor from form 1, THz": 550.0}, {"hop": 2, "from form": 2, "to form": 1, "moves": ["W goes 3.01 Å, from W's site to W's site"], "saddle, eV": {"r²SCAN": 4.01, "PBEsol": 3.92, "RPBE": 3.69}}, {"hop": 3, "from form": 2, "to form": 2, "moves": ["W goes 3.25 Å, from W's site to W's site"], "saddle, eV": {"r²SCAN": 4.53, "PBEsol": 4.53, "RPBE": 4.23}, "r²SCAN Vineyard prefactor from form 1, THz": 3.3}], "directions": {"in the basal plane": {"the hops in one period of r²SCAN's route, each in some orientation and sense": [3, 2, 2], "limiting hop": {"r²SCAN": 3, "PBEsol": 3, "RPBE": 3}, "migration barrier, eV": {"r²SCAN": 4.53, "PBEsol": 4.53, "RPBE": 4.23, "spread": "0.29 eV, or 7% of their mean size"}, "activation energy, with its formation, eV": {"r²SCAN": 5.02, "PBEsol": 5.11, "RPBE": 4.59, "spread": "0.52 eV, or 11% of their mean size"}, "r²SCAN migration volume": 10.7, "rates": {"r²SCAN unstable mode, i THz": 1.2, "r²SCAN Vineyard prefactor from form 1, in the fixed cell, THz": 3.3, "prefactor with thermal expansion, as used, THz": 390.0, "log10 of the passages over one such saddle each way, per second, over the number of defects in the lowest form": {"100 °C": {"r²SCAN": -46.5, "PBEsol": -46.6, "RPBE": -42.6, "spread": 4.0}, "300 °C": {"r²SCAN": -25.2, "PBEsol": -25.2, "RPBE": -22.6, "spread": 2.6}, "400 °C": {"r²SCAN": -19.3, "PBEsol": -19.3, "RPBE": -17.1, "spread": 2.2}}}, "log10 of the defect's own diffusion coefficient at 300 °C, in cm²/s": {"r²SCAN": -39.2, "PBEsol": -39.3, "RPBE": -36.7}, "limiting saddle, in r²SCAN": {"moving atoms": [{"element": "W", "off the straight line": 0.46, "neighbours": {"Si": "2 at 2.32, 1 at 2.47", "W": "1 at 2.65, 1 at 2.72, 1 at 2.74, 1 at 2.82"}, "Bader charge": 0.04, "Bader volume": 17.7}], "structure": {"elements, in order": "Si48W79", "positions": [[4.7665, -14.3134, -3.7129], [4.8089, -14.4152, -6.1594], [-1.6152, -6.442, -4.946], [6.2484, -11.3513, -4.9416], [7.9771, -12.8041, -7.3994], [6.458, -7.9999, -7.3407], [0.0044, -9.6095, -1.2285], [0.0376, -9.6396, -3.7203], [3.2066, -11.285, -2.4861], [1.6245, -6.4364, -2.454], [3.1805, -8.0361, -4.947], [1.5986, -3.1961, -4.9475], [4.8149, -4.8188, -3.7166], [4.8159, -4.8162, -6.1765], [8.0053, -6.4529, -5.0319], [6.4286, -1.6195, -4.9473], [8.0277, -3.1909, -7.3924], [6.4376, -17.6237, -7.4084], [4.8192, -4.815, -8.6347], [4.8393, -14.4402, -1.2161], [-1.5882, -6.4057, 0.0123], [6.4231, -11.2445, -0.0191], [8.0092, -12.8165, -2.4846], [6.3977, -8.0309, -2.4865], [9.606, -9.6208, -1.2538], [9.615, -9.6262, -3.714], [3.1968, -1.6054, -2.494], [1.5932, -16.0687, -2.4605], [12.8084, -7.9934, -4.9619], [1.5223, -12.8536, -4.4559], [9.6166, -9.619, -6.178], [9.6248, -9.6193, -8.6433], [12.8114, -11.2174, -7.4077], [11.3501, -6.2599, -7.4197], [3.1927, -8.0113, 0.0065], [1.6486, -3.2048, -0.0128], [4.6914, -14.3919, -8.629], [4.8144, -4.833, -1.2501], [-1.6324, -16.0576, 0.0409], [-3.1763, -11.2189, -0.0103], [-1.6183, -12.8221, -2.447], [-3.1765, -7.9951, -2.5112], [0.0335, -9.6575, -6.1841], [0.003, -9.634, -8.6587], [3.2106, -11.0659, -7.8278], [1.6083, -6.4099, -7.3992], [-6.4164, -8.0003, -0.0303], [1.5994, -12.8164, 0.0179], [10.3473, -11.7731, -7.3965], [4.7595, -9.691, -6.1962], [9.604, -14.4326, -6.1671], [6.9612, -13.7208, -4.9368], [7.4768, -10.3252, -7.419], [8.848, -11.7671, -4.9472], [2.1957, -10.4799, -5.038], [12.2797, -13.6969, -7.3987], [5.4753, -12.2892, -7.4681], [-0.713, -7.475, -2.4853], [5.531, -6.9869, -4.9527], [0.0057, -4.8269, -3.7038], [4.7756, -9.6625, -3.7198], [2.1595, -8.9124, -2.4785], [2.659, -5.5384, -4.9485], [4.08, -6.9775, -2.4976], [-2.6586, -5.5264, -2.4783], [7.4287, -8.9658, -4.9426], [0.7425, -7.4854, -4.9455], [4.0839, -2.6619, -4.9534], [0.792, -11.7848, -7.429], [14.4404, -9.6171, -6.1872], [9.7256, -4.7367, -6.1556], [6.9728, -4.1111, -4.9398], [7.4808, -0.7433, -7.4146], [-0.7497, -11.7752, -4.927], [11.7692, -10.3536, -4.9575], [2.9604, -12.7771, -6.2788], [5.5369, -2.6605, -7.409], [4.0761, -12.2817, 0.0384], [0.7327, -2.1559, -2.4821], [4.801, -9.626, -1.2392], [0.0029, -4.8098, -1.2379], [-2.6411, -4.0805, 0.0205], [7.4608, -10.3572, -2.4731], [-0.7285, -2.1578, -0.026], [2.1544, -10.3524, 0.0015], [2.6604, -4.0837, -2.5139], [5.5416, -12.2901, -2.4058], [8.8548, -7.4956, -2.4592], [5.5264, -16.5678, -4.9218], [-0.0832, -14.5203, -3.6699], [-4.8081, -9.6192, -3.7241], [2.157, -18.4864, -2.5122], [2.6688, -15.1192, -4.8863], [4.1055, -16.5624, -2.4666], [6.9385, -5.5608, -2.465], [-2.1328, -8.8942, -4.9474], [10.3253, -7.4798, -4.9332], [8.9711, -7.4285, -7.4115], [5.5171, -6.9592, 0.0025], [9.656, -4.7762, -8.6393], [14.4392, -9.6231, -8.6528], [11.7651, -8.8557, -7.4094], [2.6691, -5.5418, -0.0685], [13.723, -6.9693, -7.41], [6.9853, -5.5347, -7.4021], [7.4626, -8.9052, 0.0026], [0.7368, -7.4688, -0.0065], [-5.4801, -12.2766, -0.1184], [0.7146, -11.7599, -2.3992], [-4.7816, -9.5891, -1.2682], [-0.0368, -14.4564, -1.2053], [-2.6823, -13.7194, 0.0003], [-2.1339, -10.3404, -2.477], [-0.7524, -11.7747, 0.0367], [-7.4746, -10.3318, -0.0818], [2.6617, -13.7884, -2.3191], [-4.0724, -12.2716, -2.4995], [8.8841, -17.098, -7.4067], [-4.0551, -6.9418, -0.003], [9.612, -14.4246, -8.6313], [4.8983, -9.5374, -8.6872], [2.1393, -8.833, -7.435], [2.6496, -15.1698, 0.0461], [4.1062, -6.9708, -7.414], [6.939, -15.1433, -7.4265], [-2.1242, -8.8659, -0.0158], [0.7171, -17.0982, -0.0018]]}}}, "along c": {"the hops in one period of r²SCAN's route, each in some orientation and sense": [1, 1], "limiting hop": {"r²SCAN": 1, "PBEsol": 1, "RPBE": 1}, "migration barrier, eV": {"r²SCAN": 3.0, "PBEsol": 2.8, "RPBE": 2.72, "spread": "0.28 eV, or 10% of their mean size"}, "activation energy, with its formation, eV": {"r²SCAN": 3.5, "PBEsol": 3.38, "RPBE": 3.08, "spread": "0.42 eV, or 13% of their mean size"}, "r²SCAN migration volume": -0.1, "rates": {"r²SCAN unstable mode, i THz": 3.8, "r²SCAN Vineyard prefactor from form 1, in the fixed cell, THz": 550.0, "prefactor with thermal expansion, as used, THz": 530.0, "log10 of the passages over one such saddle each way, per second, over the number of defects in the lowest form": {"100 °C": {"r²SCAN": -25.8, "PBEsol": -23.1, "RPBE": -22.0, "spread": 3.8}, "300 °C": {"r²SCAN": -11.7, "PBEsol": -9.9, "RPBE": -9.2, "spread": 2.5}, "400 °C": {"r²SCAN": -7.8, "PBEsol": -6.2, "RPBE": -5.6, "spread": 2.2}}}, "log10 of the defect's own diffusion coefficient at 300 °C, in cm²/s": {"r²SCAN": -26.9, "PBEsol": -25.1, "RPBE": -24.4}, "limiting saddle, in r²SCAN": {"moving atoms": [{"element": "W", "off the straight line": 0.0, "neighbours": {"Si": "2 at 2.41, 2 at 3.19", "W": "4 at 2.84"}, "Bader charge": 0.32, "Bader volume": 17.4}], "structure": {"elements, in order": "Si48W79", "positions": [[4.8131, -14.4697, -3.6964], [4.8131, -14.4696, -6.1846], [-1.6252, -6.4344, -4.9405], [6.5114, -11.3207, -4.9405], [8.0037, -12.8128, -7.3725], [6.3917, -8.0355, -7.2116], [0.0007, -9.6213, -1.2341], [-0.0423, -9.6142, -3.6965], [3.2264, -11.2008, -2.6701], [1.6143, -6.4235, -2.5083], [3.1074, -7.9167, -4.9405], [1.6252, -3.184, -4.9405], [4.8049, -4.7667, -3.6964], [4.8049, -4.7667, -6.1846], [8.0237, -6.4035, -4.9405], [6.4128, -1.6037, -4.9405], [7.9993, -3.1903, -7.4291], [6.4124, -17.6332, -7.4683], [4.8121, -4.8098, -8.647], [4.8061, -14.4267, -1.2341], [-1.6106, -6.4196, 0.0302], [6.403, -11.2122, -0.0935], [8.0037, -12.8128, -2.5085], [6.3917, -8.0355, -2.6692], [9.6176, -9.6152, -1.234], [9.6608, -9.6224, -3.6963], [3.2058, -1.6033, -2.4127], [1.6188, -16.0463, -2.4519], [12.8236, -8.0147, -4.9405], [1.5943, -12.8331, -4.9405], [9.6607, -9.6224, -6.1846], [9.6176, -9.6152, -8.647], [12.824, -11.2216, -7.4683], [11.237, -6.428, -7.4291], [3.2151, -8.0243, -0.0932], [1.6104, -3.1987, 0.0304], [4.8061, -14.4267, -8.6469], [4.8121, -4.8098, -1.234], [-1.6105, -16.0379, -0.0303], [-3.2152, -11.2122, 0.0934], [-1.6189, -12.8086, -2.4519], [-3.2058, -8.0149, -2.4129], [-0.0422, -9.6142, -6.1845], [0.0007, -9.6213, -8.6469], [3.2264, -11.2007, -7.2109], [1.6144, -6.4235, -7.3726], [-6.4031, -8.0243, 0.0932], [1.6105, -12.8169, -0.0304], [4.0581, -12.3589, -4.9405], [10.3562, -11.7664, -7.4318], [9.6182, -14.4273, -6.1773], [6.9577, -13.7615, -4.9405], [7.4413, -10.3301, -7.3615], [8.9523, -11.7669, -4.9405], [2.0685, -10.3692, -4.9405], [12.2791, -13.6894, -7.4317], [5.521, -12.2504, -7.3616], [-0.738, -7.47, -2.4493], [5.5598, -6.8768, -4.9404], [0.0, -4.8091, -3.7037], [4.8112, -9.6173, -4.9405], [2.1768, -8.9061, -2.5192], [2.6605, -5.4755, -4.9405], [4.097, -6.986, -2.5193], [-2.6609, -5.5471, -2.4492], [7.5506, -8.8674, -4.9404], [0.6662, -7.4697, -4.9405], [4.0909, -2.634, -4.9405], [0.7253, -11.7672, -7.4177], [14.4273, -9.6183, -6.2147], [9.6181, -4.8093, -6.1813], [6.9595, -4.0729, -4.9405], [7.4533, -0.7235, -7.4411], [-0.7365, -11.7689, -4.9405], [11.7933, -10.3367, -4.9405], [2.6601, -13.702, -7.4178], [5.5326, -2.6442, -7.4412], [4.0723, -12.2705, -0.0312], [0.738, -2.1482, -2.4492], [4.8089, -9.6182, -1.4981], [-0.0001, -4.809, -1.2387], [-2.6636, -4.0681, -0.0209], [7.4413, -10.3301, -2.5195], [-0.7411, -2.1455, -0.0209], [2.1568, -10.3551, -0.0312], [2.6609, -4.0712, -2.4492], [5.521, -12.2505, -2.5194], [8.8929, -7.4694, -2.4631], [5.5274, -16.6025, -4.9405], [-0.0001, -14.4274, -3.6996], [-4.8091, -9.6183, -3.6663], [2.1649, -18.513, -2.4398], [2.6585, -15.1638, -4.9405], [4.0856, -16.5922, -2.4399], [6.9579, -5.5345, -2.4631], [-2.1752, -8.9, -4.9405], [10.3545, -7.4678, -4.9405], [8.8929, -7.4694, -7.418], [5.5459, -6.966, -0.031], [9.6181, -4.8092, -8.6493], [14.4274, -9.6182, -8.7676], [11.7831, -8.8948, -7.4412], [2.6636, -5.5502, -0.0209], [13.7039, -6.974, -7.4411], [6.9578, -5.5345, -7.4179], [7.4613, -8.8815, -0.031], [0.741, -7.4727, -0.021], [-5.5459, -12.2704, 0.0312], [0.7253, -11.7672, -2.4632], [-4.809, -9.6182, -1.1134], [-0.0001, -14.4275, -1.2317], [-2.6636, -13.6863, 0.0209], [-2.1649, -10.3417, -2.4399], [-0.7411, -11.7638, 0.0209], [-7.4614, -10.3551, 0.0312], [2.6601, -13.7021, -2.4632], [-4.0856, -12.2625, -2.4398], [8.8802, -17.0882, -7.4317], [-4.0724, -6.966, 0.031], [9.6182, -14.4273, -8.6423], [4.809, -9.6182, -8.3829], [2.1769, -8.9061, -7.3618], [2.6636, -15.1684, 0.0209], [4.097, -6.986, -7.3617], [6.9573, -15.1654, -7.4317], [-2.1569, -8.8815, 0.031], [0.741, -17.0909, 0.021]]}}}}, "for reference, copper's vacancy, calculated alike": {"migration barrier, eV": {"r²SCAN": 0.81, "PBEsol": 0.82, "RPBE": 0.69}, "activation energy, with its formation, eV": {"r²SCAN": 1.96, "PBEsol": 2.07, "RPBE": 1.68}}, "run_times": ["r²SCAN relaxation of the crystal, and its stresses in each functional, in our DFT code (16 atoms): 306 s on 16 vCPUs (AMD EPYC).", "r²SCAN relaxation in our DFT code, 3 runs (127 to 128 atoms): 7 to 12 s each on one H200.", "r²SCAN single point, with a search for lower electronic states, in our DFT code, 3 runs (127 to 128 atoms): 18 to 20 s each on one H200.", "PBEsol single point, with a search for lower electronic states, in our DFT code, 3 runs (127 to 128 atoms): 13 s each on one H200.", "RPBE single point, with a search for lower electronic states, in our DFT code, 3 runs (127 to 128 atoms): 14 s each on one H200.", "r²SCAN vibrations in our DFT code, 2 runs (128 atoms): 17 to 18 s each on one H200.", "search for forms and paths on a learned potential (127 atoms): 3,817 s on 16 vCPUs (AMD EPYC).", "r²SCAN single points on proposed structures in our DFT code, 5 runs (127 atoms): 10 to 23 s each on one H100.", "r²SCAN climbing-image elastic band in our DFT code, 3 runs (127 atoms): 29 to 31 s each on one H100.", "r²SCAN vibrations, for some of the atoms, in our DFT code, 12 runs (127 atoms): 98 to 142 s each on one H100.", "r²SCAN single point, with a search for lower electronic states, in our DFT code, 3 runs (127 atoms): 21 to 26 s each on one H100.", "PBEsol single point, with a search for lower electronic states, in our DFT code, 3 runs (127 atoms): 15 to 16 s each on one H100.", "RPBE single point, with a search for lower electronic states, in our DFT code, 3 runs (127 atoms): 15 to 18 s each on one H100."]}